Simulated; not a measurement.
{"formula": "Cs4AtBr3", "space_group": "Cmmm", "property": "Bader charges", "method": {"name": "r²SCAN+rVV10, with Bader's analysis of the density", "program": "our DFT code", "known_error": "In our tests on over 100 crystals, our DFT code's and VASP's mean charges of an element differed by 0.01 e in the median, and by about 0.3 e at most, in perchlorates, where our DFT code's match a calculation with all the electrons."}, "notes": ["A Bader charge is not an oxidation state: in a salt it's usually smaller, and in an alloy it also counts how the atoms share the space.", "Our own script averages the atoms' charges, and gives any maximum of the density on a bond between two like atoms of a non-metal or metalloid to those atoms.", "The values leave out spin–orbit coupling.", "The remaining notes are on the crystal's structure and ground state.", "Nearly all the compounds of At from which the hull is built are copies of like elements' compounds, so a missing competing phase is likelier than usual.", "Spin–orbit coupling, left out unless a result names it, is strong in At. In our r²SCAN tests it raised four astatides' formation energies by 0.2 eV per At atom, lowered KAtF₄'s by as much, and narrowed the astatides' gaps by up to 0.9 eV.", "The gap in r²SCAN+rVV10 is typically 20 to 30% too narrow, by our tests.", "With spin–orbit coupling a gap in r²SCAN+rVV10 is usually too narrow, so it needn't be nearer the real one than the gap without."], "values": {"mean_charges_e": {"Cs": 0.82, "At": -0.77, "Br": -0.84}, "mean_basin_volumes_Å3": {"Cs": 41.6, "At": 66.4, "Br": 49.9}}, "structure": {"cell": {"a": 10.431, "b": 14.766, "c": 5.223}, "sites": [["Cs", "4g", 0.2336, 0, 0], ["Cs", "4j", 0, 0.2422, 0.5], ["At", "2c", 0.5, 0, 0.5], ["Br", "2d", 0, 0, 0.5], ["Br", "4e", 0.25, 0.25, 0]], "relaxed_in": "r²SCAN+rVV10", "starting_structure": "a guess, made by putting other elements into another crystal's structure, with its cell estimated from like compounds, by learned potentials and a fit to DFT's volumes"}, "ground_state": {"method": "r²SCAN+rVV10", "program": "our DFT code", "energy_above_hull_meV_per_atom": 54, "magnetic_order": "none"}, "notes_on_the_results": {"notes": ["The basins leave out 5% of the cell, where the density is under 0.001 electrons per bohr³."]}, "run_times": {"this_property": ["Our DFT code, r²SCAN+rVV10 single point with Bader charges (8 atoms, 96 k-points): 19 s on 4 vCPUs (AMD EPYC)."]}}